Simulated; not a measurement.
{"formula": "La2TaIr3", "space_group": "R-3m", "property": "Bader charges", "method": {"name": "r²SCAN, with Bader's analysis of the density", "program": "our DFT code", "known_error": "In our tests on over 100 crystals, our DFT code's and VASP's mean charges of an element differed by 0.01 e in the median, and by about 0.3 e at most, in perchlorates, where our DFT code's match a calculation with all the electrons."}, "notes": ["A Bader charge is not an oxidation state: in a salt it's usually smaller, and in an alloy it also counts how the atoms share the space.", "Our own script averages the atoms' charges, and gives any maximum of the density on a bond between two like atoms of a non-metal or metalloid to those atoms.", "Electrons between the atoms, as in an electride, count as an atom's unless the density has a maximum there.", "The values leave out spin–orbit coupling."], "structure": {"cell": {"a": 5.835, "c": 12.295}, "sites": [["La", "6c", 0, 0, 0.3744], ["Ta", "3a", 0, 0, 0], ["Ir", "9d", 0.5, 0, 0.5]], "relaxed_in": "r²SCAN", "starting_structure": "a guess, made by putting other elements into another crystal's structure, and relaxing or resizing it with learned potentials"}, "values": {"mean_charges_e": {"La": 1.41, "Ta": 1.07, "Ir": -1.3}, "mean_basin_volumes_Å3": {"La": 19.3, "Ta": 15.2, "Ir": 22.3}}, "ground_state": {"method": "r²SCAN", "program": "our DFT code", "energy_above_hull_meV_per_atom": 0, "magnetic_order": "none"}, "run_times": {"this_property": ["Our DFT code, r²SCAN single point with Bader charges (6 atoms, 784 k-points): 22 s on 4 vCPUs (AMD EPYC)."]}}